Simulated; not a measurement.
{"formula": "Li3AtCl2", "space_group": "Imm2", "property": "orbital make-up of the electronic states", "method": {"name": "r²SCAN, with Löwdin's projections of the states", "program": "our DFT code", "known_error": "In our tests on 61 crystals, our DFT code and VASP agreed within 0.05 eV on a centre and 1 point on a share nine times in ten, but another choice of orbitals often changes a share by 10 to 60% of itself, and typically moves a centre by 0.1 eV, or by 0.3 for an early metal's d and 0.7 for a metal's p."}, "notes": ["Our DFT code projects the states on free atoms' orbitals, made orthogonal by Löwdin's method, and our own script averages over energy, so counts and shares are approximate.", "A shell's centre is the mean energy of the middle 80% of its filled states, over all its element's atoms, and its marks are the means around their 10% and 90% points. Its count includes its share of the bonds, so a formally empty shell has one too.", "Energies are from the valence-band top, and states are counted down to −17 eV. A shell may have gaps between its marks, so its centre is a mean and needn't be a level. Weight in a distant band can pull a mark far out, and the centre too.", "The shares of the highest filled and the lowest empty state are means over any states that are degenerate with them. Those within 0.3 eV can differ, since a flatter band nearby can outweigh that state.", "These states are calculated without spin–orbit coupling, which would split At 6p.", "The remaining notes are on the crystal's structure and ground state.", "Nearly all the compounds of At from which the hull is built are copies of like elements' compounds, so a missing competing phase is likelier than usual.", "Spin–orbit coupling, left out unless a result names it, is strong in At. In our r²SCAN tests it raised four astatides' formation energies by 0.2 eV per At atom, lowered KAtF₄'s by as much, and narrowed the astatides' gaps by up to 0.9 eV.", "The gap in r²SCAN is typically 20 to 30% too narrow, by our tests.", "With spin–orbit coupling a gap in r²SCAN is usually too narrow, so it needn't be nearer the real one than the gap without."], "caution": "Some of these results are doubtful; see the notes after them.", "structure": {"cell": {"a": 4.221, "b": 12.636, "c": 5.607}, "sites": [["Li", "2a", 0, 0, 0], ["Li", "4d", 0, 0.3096, 0.1235], ["At", "2b", 0, 0.5, 0.8384], ["Cl", "4d", 0, 0.1743, 0.8309]], "relaxed_in": "r²SCAN", "starting_structure": "a guess, made by putting other elements into another crystal's structure, with its cell estimated from like compounds, by learned potentials and a fit to DFT's volumes"}, "values": {"filled_shells": {"At 6p": {"electrons_per_atom": 5.7, "centre_eV": -1.19, "lower_mark_eV": -2.3, "upper_mark_eV": -0.6}, "Cl 3p": {"electrons_per_atom": 5.8, "centre_eV": -3.29, "lower_mark_eV": -3.8, "upper_mark_eV": -2.7}}, "shares_within_0.3_eV_of_the_valence_band_top_percent": {"At 6p": 97, "Cl 3p": 1, "the rest": 2}, "shares_within_0.3_eV_of_the_conduction_band_bottom_percent": {"At 6p": 1, "Cl 3p": 1, "the rest": 97}, "shares_of_the_highest_filled_state_percent": {"At 6p": 97, "Cl 3p": 2, "the rest": 1}, "shares_of_the_lowest_empty_state_percent": {"the rest": 100}}, "ground_state": {"method": "r²SCAN", "program": "our DFT code", "energy_above_hull_meV_per_atom": 30, "magnetic_order": "none"}, "notes_on_the_results": {"notes": ["The rest of the states lies in shells that aren't named, such as most elements' outer s, or in no orbital, as between the atoms. At the conduction-band bottom it is so large that the named shells are a poor description. Most metals' empty p shells aren't projected on, so their neighbours' counts and shares take in part of that weight."]}, "run_times": {"this_property": ["Our DFT code, r²SCAN single point with density of states (6 atoms, 6×6×6 k-mesh, 14×14×14 k-mesh for the density of states): 28 s on 16 vCPUs (Intel Xeon)."]}}